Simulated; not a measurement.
{"title": "Diffusion of Si through V₂AlC, as an interstitial", "series": ["Guests in V₂AlC, between the sites", "Si in conducting carbides, between the sites"], "method": "Plane-wave PAW DFT in our DFT code, in a neutral periodic cell of the ideal crystal, of fixed size, at 0 K, with no zero-point energy or spin–orbit coupling. The learned potential PET-OMat-S 1.0 proposed starting structures, and gives none of the values. r²SCAN relaxed them with quicker settings: a 2×2×2 k-mesh, a smearing of 0.2 eV, coarser grids, larger cores for a host's late metals, and plane waves that fade out around 390 eV. r²SCAN's energies are single points at those structures, on a 6×6×5 mesh (interpolated from a coarser one) with that cutoff at 390 eV and a search for lower electronic and magnetic states, and are extrapolated from a smearing of 0.1 eV to none. PBEsol, RPBE and optB86b-vdW gave single points on the coarse mesh, with spin only where r²SCAN has moments and with those structures stretched to each one's own lattice, and take r²SCAN's correction for the mesh. HSE06 did likewise at r²SCAN's lattice, for r²SCAN's lowest form and highest saddle alone, though a hybrid on so coarse a mesh is unreliable in a conductor.", "search": "The potential found 14 forms and tried 51 paths between them. r²SCAN then made 18 relaxations, screened the saddles that could matter by single points, and made 11 climbing-image elastic bands, from bent starts. No saddle's vibrations were calculated. The search lets the guest push out a host atom that stays near, but adds no other defect to the ideal crystal. This is diffusion through the perfect lattice, while in a real film grain boundaries are often much faster.", "definitions": "The migration barrier is the highest saddle of the lowest path found on which the guest can travel without end, over the defect's lowest form. The highest saddle over the guest's own element is the solution energy plus the barrier. The guest comes from diamond-cubic Si. The host's formation energy takes its carbon from diamond. A relaxation volume is by how much the defect would swell the crystal at a fixed shape (which the bulk modulus also assumes), and directions are on the conventional cell's three axes.", "known_errors": "Interstitials' barriers in compounds haven't been checked against measurements. In tests, a final mesh 1.6 times as dense moved 9 barriers by 0.01 eV on average (0.4% of their size, and 0.03 eV at most), and 21 vacancies' formation energies by 0.03 eV on average (1.4% of their size, and 0.13 eV at most). Cells of twice the size moved 14 barriers by 0.09 eV on average (3.0% of their size, and 0.39 eV at most), and 12 vacancies' formation energies by 0.07 eV on average (2.3% of their size, and 0.29 eV at most). VASP in our DFT code's place moved 7 barriers by 0.01 eV on average (0.3% of their size, and 0.02 eV at most), and 4 vacancies' formation energies by 0.01 eV on average (0.3% of their size, and 0.02 eV at most). The search can miss a lower path or form. Of 53 routes that a test searched again, twice as hard and with other potentials, 4 ended with a saddle or a resting form over 0.1 eV lower, and 2 with one that much higher, by up to 23% of the barrier. ", "host": {"name": "V₂AlC", "structure": "layered MAX phase", "space_group": "P6_3/mmc (194)", "r²SCAN lattice constants, Å": [2.886, 2.886, 13.119], "r²SCAN bulk modulus, GPa": 185, "supercell": "128 sites, at least 11.54 Å from their images", "formation energy, eV per atom": {"r²SCAN": -0.62, "PBEsol": -0.58, "RPBE": -0.56, "optB86b-vdW": -0.57}}, "values": {"migration barrier, eV": {"r²SCAN": 0.38, "PBEsol": 0.35, "RPBE": 0.34, "optB86b-vdW": 0.34, "HSE06": 0.39}, "solution energy, eV": {"r²SCAN": 3.11, "PBEsol": 2.86, "RPBE": 2.87, "optB86b-vdW": 2.83}, "highest saddle over the guest's own element, eV": {"r²SCAN": 3.48, "PBEsol": 3.21, "RPBE": 3.21, "optB86b-vdW": 3.17}, "directions": "That barrier is for travel within the (0 0 1) plane or any equivalent.", "migration barrier in all three dimensions (an upper bound), eV": {"r²SCAN": 5.32, "PBEsol": 5.4, "RPBE": 4.94, "optB86b-vdW": 5.23}, "agreement": "r²SCAN, PBEsol, RPBE and optB86b-vdW put the migration barrier from 0.34 to 0.38 eV, a spread of 11% of r²SCAN's value."}, "rates": {"about": "Each is log₁₀ of a rate in s⁻¹, as ν exp(−E/kT) with that functional's energy. ν is 4 THz, the frequency in a sine-shaped well of the limiting hop's r²SCAN height, length and mass. That leaves out the entropy and the number of equivalent hops, which can add two or more decades, and an error of 0.1 eV is 0.75 decades at 400 °C.", "one interstitial's passages over the highest saddle": {"100 °C": {"r²SCAN": 7.5, "PBEsol": 7.9, "RPBE": 8.0, "optB86b-vdW": 8.1}, "400 °C": {"r²SCAN": 9.8, "PBEsol": 10.0, "RPBE": 10.1, "optB86b-vdW": 10.1}, "800 °C": {"r²SCAN": 10.8, "PBEsol": 11.0, "RPBE": 11.0, "optB86b-vdW": 11.0}}}, "the lowest form, in r²SCAN": {"form": "The guest lies off the sites, 1.66 Å from the nearest.", "guest's nearest atoms' distances, Å": {"Al": [2.24, 2.24, 2.24], "V": [2.64, 2.64, 2.64, 2.64, 2.64, 2.64]}, "guest's moment, μB": 0.0, "relaxation volume, Å³": 12.9, "atoms around the guest (x y z from it, Å)": "Al 0.00 -2.24 0.00; Al -1.94 1.12 0.00; Al 1.94 1.12 0.00; V -1.42 -0.82 -2.07; V 1.42 -0.82 -2.07; V -1.42 -0.82 2.07; V 0.00 1.65 -2.07; V 1.42 -0.82 2.07; V 0.00 1.64 2.07; C 0.00 0.00 -3.25; C 0.00 0.00 3.25; Al 2.96 -1.71 0.00; Al 0.00 3.42 0.00; Al -2.96 -1.71 0.00"}, "the highest saddle, in r²SCAN": {"on a hop in which": "the guest moves 1.43 Å and an atom of Al moves 1.4 Å", "guest's nearest atoms' distances, Å": {"Al": [2.26, 2.32, 2.56, 2.72], "V": [2.46, 2.47, 2.71, 2.71]}, "guest's moment, μB": 0.0, "relaxation volume, Å³": 13.4, "atoms around the guest (x y z from it, Å)": "Al -2.22 0.41 0.00; Al 2.30 -0.28 0.00; V 0.51 -1.06 2.17; V 0.51 -1.06 -2.17; Al 0.54 2.50 0.00; V -0.96 1.45 2.08; V -0.96 1.45 -2.08; Al 0.45 -2.69 0.00; V 1.91 1.43 2.11; V 1.91 1.43 -2.12; C 0.47 0.62 3.27; C 0.47 0.62 -3.27; V -2.43 -1.07 2.15; V -2.43 -1.07 -2.15"}, "path": {"about": "Energies here are r²SCAN's with the quicker settings, over form A, which is the lowest with the final ones. These hops can be repeated without end, and each round advances the guest by 2.5 Å along [2 1 0] on average.", "forms": {"A": {"energy, eV": 0.0, "form": "The guest lies off the sites, 1.66 Å from the nearest."}, "B": {"energy, eV": 0.33, "form": "The guest is on a site of Al, 0.64 Å from its centre. An atom of Al lies off the sites, 2.24 Å from the guest."}}, "hops": [{"from": "A", "to": "B", "in which": "the guest moves 1.43 Å and an atom of Al moves 1.4 Å", "top, eV": 0.37}, {"from": "B", "to": "A", "in which": "the guest moves 1.43 Å and an atom of Al moves 1.4 Å", "top, eV": 0.37}]}, "run_times": ["r²SCAN relaxation of the perfect supercell, in our DFT code (128 atoms): 65 s on 16 vCPUs (AMD EPYC).", "r²SCAN single points at the full cutoff, on the fine mesh with a search for lower electronic states, and on the coarse mesh, in our DFT code, 4 runs (128 to 129 atoms): 1,558 to 3,194 s each on 16 vCPUs (AMD EPYC, Intel Xeon).", "single points in PBEsol, RPBE, optB86b-vdW, in our DFT code, 2 runs (128 to 129 atoms): 207 to 372 s each on 8 vCPUs (AMD EPYC).", "relaxations of a reference crystal or molecule in each functional, in our DFT code, 10 runs (1 to 8 atoms): 4 to 51 s each on 8 vCPUs (AMD EPYC, Intel Xeon).", "a search for forms and paths with the learned potential PET-OMat-S 1.0, which only proposes structures (129 atoms): 1,707 s on 8 vCPUs (AMD EPYC).", "a stretch of the search for the lowest path, which is many r²SCAN relaxations and elastic bands, in our DFT code, 4 runs (129 atoms): 2,066 to 3,327 s each on 16 vCPUs (AMD EPYC, Intel Xeon).", "single points in HSE06, in our DFT code (129 atoms): 45 s on one H100."]}